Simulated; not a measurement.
{"film": "amorphous Ga–Zn oxide (Ga:Zn = 1:1)", "defect": "an added N₂ molecule", "method": "Plane-wave PAW DFT in our DFT code, at the one k-point (¼, ¼, ¼) and at the film's own fixed lattice. r²SCAN found the structures, with the middle of a smooth cutoff at 330 eV in the searches and then at 540 eV. HSE06, DD-PBE0 and HISS are single points at those structures, at 510 eV. DD-PBE0 has 1/ε∞ = 0.306 of exact exchange, by the film's calculated ε∞, and HISS is a double range-separated hybrid. An even number of electrons was relaxed without spin, and then tested for a lower magnetic state in r²SCAN, but not in the hybrids. \"HSE06, relaxed\" is no single point, but has each structure converged again in HSE06. At each charge DFT relaxed starting structures about the site. Where a first round of those gave a form of the wanted sort, with an even number of electrons, a learned potential proposed more. The lowest form of that sort was taken, which needn't be the lowest in the cell. Where hops were searched, it then settled, step by step, into any lower minimum that it reaches with its charge kept, either over less than 0.2 eV or, if that minimum is no hop away, by a way no higher than its lowest hop. The film wasn't annealed about it. Only whole, neutral N₂ was searched. The first starts lay within about 3.5 Å of the chosen O, and were followed wherever they relaxed to. No dispersion correction was added, which would lower a molecule's energy in the film. Its turning and rattling are treated as harmonic vibrations, which is crude in a wide void. A hop moves the defect by over 1.5 Å, or changes which anions are bonded to each other. It keeps its charge all the way, and in r²SCAN has a barrier back of at least 0.15 eV. Ways on which the charge leaves for a band weren't aimed at, and don't count. A hop may only cross the void that it's in, and leaving that can take several times as much, so the lowest doesn't show how mobile it is. It starts beside its cell's widest void, so the barriers to leaving that are probably higher than those between narrower places. A hop's barrier is r²SCAN's highest saddle over the start, with no zero-point energy or correction for images. Where it has several, those within 0.1 eV of that one were tested too, and some lower ones, as where its prefactor is large. Its rate adds the waiting time over any of them that lengthens the wait by a quarter or more in some method. An untested one may still be the slowest. A rate is along that one way, and counts no time in any minimum but the start. A hop's end may fall further. A single hop may be undone, so these aren't the activation energies of diffusion. Rates are from harmonic transition-state theory with quantum modes and no thermal expansion, times Skodje and Truhlar's tunnelling factor for a parabolic barrier. A prefactor is one saddle's rate divided by exp(−barrier/kT), so it includes the zero-point energy, which the barrier leaves out. Every method's rate has r²SCAN's prefactor, in which any other mode within 15 cm⁻¹ of zero counts as 15. A hop is a site's lowest of its sort in r²SCAN, even where the defect would sooner ionise. A site has no value where none of that sort was converged, and may have none where its search suggests a lower one, so those that have one needn't be typical. Nor has it one in a method in which the hop is shallow, with a filled level at its start or a counted saddle over the conduction edge or within 0.3 eV of it. Of a site's hops that end with the same sort of bonds among anions, only the lowest counts, and none does where a lower way was left unjoined. Two sites that lead to one form and hop count once. Each quantity is over the sites that have it in all the methods shown, if there are at least four, and a method that lacks over a fifth of its sites isn't shown. Any groups are by the metals about the defect's anion at the start.", "film's_making": "The film is modelled by 8 cubic, periodic and stoichiometric cells of 162 atoms, with no surface and no hydrogen of their own. A learned potential cooled each from a melt, at 10 K/ps from 1,900 to 700 K, at no pressure. r²SCAN relaxed the cells to zero pressure, though a cube keeps a shear stress of about 1 GPa, and aged them: it put a vacancy (neutral, and +2) or a proton at each O, or a hydride beside each metal atom, relaxed, undid that and relaxed again, and kept any form that was over 0.04 eV lower with no O–O or metal–metal bond. A wider search can still find lower ones. A sputtered or ALD film isn't made so, and its structure may differ.", "known_errors": {"hops": "At 14 sites of seven such defects in two compositions, r²SCAN's search was repeated with about twice the starts and paths. Two, of F and Cl in an O's place, found lower starts and hadn't ended. Of the others' 14 lowest barriers, eight stayed within 0.05 eV, and six fell, by 3 to 23%, so a lower hop is often missed. Converged again in cells four times as large, in r²SCAN at the lower cutoff, 13 barriers moved by 0.06 eV (root mean square; 4% of their mean), and one of them by about 20%. Another, which moves 26 atoms, didn't converge there. At the same structures, 94 r²SCAN barriers, none of them O₂'s, differed in VASP by 0.05 eV (root mean square; 4% of their mean), and the oxide ion's by 9%. Against the RPA at the same structures, 131 barriers of F, Cl, N₂ and the oxide ion differed by 8% in r²SCAN, 4% in HSE06, 5% in DD-PBE0 and 14% in HISS (root mean squares, over their mean of 1.3 eV). These defects' prefactors weren't tested, and nor was the harmonic approximation."}, "lab_check": {"hops": "We know of no measured barrier or rate that is surely this defect's, so these values are unchecked."}, "density_g/cm³": 5.17, "sites": "8 in 8 cells, each an O that was chosen beside its cell's widest void", "sites_at_which_a_hop_was_found,_by_charge": {"0": 8}, "the barrier of the lowest hop found at charge 0 (N₂ moves to another place), in eV": {"sites": 7, "mean": {"r²SCAN": 1.36, "HSE06": 1.4, "DD-PBE0": 1.41, "HISS": 1.46, "HSE06, relaxed": 1.41}, "standard_deviation": {"r²SCAN": 0.47, "HSE06": 0.5, "DD-PBE0": 0.53, "HISS": 0.62, "HSE06, relaxed": 0.5}, "least": {"r²SCAN": 0.73, "HSE06": 0.71, "DD-PBE0": 0.63, "HISS": 0.51, "HSE06, relaxed": 0.72}, "most": {"r²SCAN": 1.9, "HSE06": 1.97, "DD-PBE0": 1.98, "HISS": 2.12, "HSE06, relaxed": 1.97}}, "log10 of the rate per second of the lowest hop found at charge 0 (N₂ moves to another place), at 100 °C": {"sites": 7, "mean": {"r²SCAN": -6.4, "HSE06": -7.0, "DD-PBE0": -7.1, "HISS": -7.8, "HSE06, relaxed": -7.0}, "standard_deviation": {"r²SCAN": 6.2, "HSE06": 6.7, "DD-PBE0": 7.1, "HISS": 8.2, "HSE06, relaxed": 6.7}}, "log10 of the rate per second of the lowest hop found at charge 0 (N₂ moves to another place), at 250 °C": {"sites": 7, "mean": {"r²SCAN": -1.1, "HSE06": -1.5, "DD-PBE0": -1.6, "HISS": -2.1, "HSE06, relaxed": -1.5}, "standard_deviation": {"r²SCAN": 4.5, "HSE06": 4.8, "DD-PBE0": 5.1, "HISS": 5.9, "HSE06, relaxed": 4.8}}, "log10 of the rate per second of the lowest hop found at charge 0 (N₂ moves to another place), at 400 °C": {"sites": 7, "mean": {"r²SCAN": 1.8, "HSE06": 1.5, "DD-PBE0": 1.4, "HISS": 1.1, "HSE06, relaxed": 1.5}, "standard_deviation": {"r²SCAN": 3.5, "HSE06": 3.8, "DD-PBE0": 4.0, "HISS": 4.6, "HSE06, relaxed": 3.8}}}